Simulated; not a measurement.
{"property": "how strain changes a point defect's energies", "host": "rutile GeO2", "formula": "GeO2", "defect": "Sb on a site of Ge paired with a vacancy of Ge", "symbol": "Sb_Ge–v_Ge", "method": "Plane-wave PAW DFT, in a supercell of 144 sites with one k-point away from Γ, Gaussian smearing of 0.01 eV and no symmetry, at 0 K and without vibrations, dispersion or spin–orbit coupling. Each charge starts from its own lowest site, structure and spin, which a search of many sites, rebonded shapes and random moves had found in r²SCAN and HSE06, without strain and with an older build. HSE06 relaxed the atoms to 0.005 eV/Å without strain, and to 0.01 at each strain of the series. DD-r²SCAN, r²SCAN and HSEsol each moved the atoms again, without strain. Each method has its own lattice and elastic constants, and its cutoff's middle is 510 eV in HSE06, 570 eV in DD-r²SCAN, 570 eV in r²SCAN and 570 eV in HSEsol. DD-r²SCAN is a dielectric-dependent global hybrid on r²SCAN, whose 24.9% of exact exchange is the inverse of r²SCAN's optical permittivity. G₀W₀ gives only the slope of the host's gap, on r²SCAN's orbitals and lattice and among 4×4×4 k-points, and warned that its gap or screening isn't converged. Each relaxed cell was searched for lower electronic states, with an open shell's net spin held. A strained one starts from the unstrained structure and magnetic order, so another form may come lower under strain. Dipoles come from the stress less the perfect supercell's, averaged over the defect's own symmetry. Charged formation energies have Kumagai and Oba's correction, with r²SCAN's static permittivity and its slope in the strain. Their dipoles take the band edge's own slope, in place of the program's estimated offset.", "known_error": "Against measurements, and as a share of their mean size, HSE06 missed the volumes of 12 dopants in Si, Ge, GaAs and diamond by 20% on average, the pressure shifts of 16 levels in Si, Ge, GaAs and InP by 19%, and the traceless dipoles of 6 defects in Si and diamond by 26%, with every clear sign right. Most of those levels' shifts are largely the band's own. No other host was checked, and so no oxide or nitride.", "definitions": "Strain and stress are positive in tension. The conventional cell's a lies along x and its b in the plane of x and y, and tensors are listed as xx, yy, zz, yz, xz and xy. The elastic dipole is minus the formation energy's slope in the strain, with the atoms' chemical potentials fixed. The relaxation volume is that energy's slope in the pressure, where 1 Å³ is 6.24 meV/GPa. It's the crystal's change of volume at a fixed number of sites. An atom's listed neighbours are only its nearest, and may leave out bonds that are over about a tenth longer. So these volumes and the series leave out the new site that a vacancy's atom may take elsewhere, which its formation volume and enthalpy would include. A charged defect's values depend on where its electrons go, and have the Fermi level tied to the valence band's top unless they name the conduction band. Where a strain splits either edge, dipoles and slopes take its mean, while the series takes the highest valence state and the lowest conduction one. Under biaxial strain the crystal is a film on the named plane with a free face, and under uniaxial stress a bar along the named direction with free sides, both by linear elasticity. Slopes are for the printed orientation under each equivalent plane or direction. The series takes at each sign the one that lowers the energy most, as if the defect could turn. Each charge is oriented and turned by itself, so the difference of two charges' printed slopes needn't be a level's. The values hold only for the printed form and its copies under the host's symmetry. Any form on an unlike site or along an unlike bond wasn't strained, though it can lie close in energy and have slopes of the other sign.", "notes": ["By the search it can also take the charge 0, +1 and +3, at which it wasn't strained.", "All the methods share a supercell and k-point that needn't have the host's symmetry. Where an unpaired electron has nearly equal orbitals to choose from, that can pick one or turn the dipole.", "r²SCAN has no value for the charge -2, since its spin was shared out differently."], "host_crystal": {"space_group": "P4_2/mnm", "a_b_c_Å": {"HSE06": [4.408, 4.408, 2.861], "DD-r²SCAN": [4.369, 4.369, 2.844], "r²SCAN": [4.412, 4.412, 2.87], "HSEsol": [4.372, 4.372, 2.849]}, "volume_per_atom_Å3": {"HSE06": 9.27, "DD-r²SCAN": 9.05, "r²SCAN": 9.31, "HSEsol": 9.08}, "bulk_modulus_GPa": {"HSE06": 244, "DD-r²SCAN": 274, "r²SCAN": 241, "HSEsol": 263}, "elastic_constants_in_HSE06_GPa": {"C11": 330, "C12": 179, "C13": 183, "C33": 603, "C44": 158, "C66": 261}, "band_gap_eV": {"HSE06": 3.85, "DD-r²SCAN": 5.43, "r²SCAN": 2.5, "HSEsol": 4.06}, "gap_under_pressure_meV_per_GPa": {"HSE06": 52.8, "DD-r²SCAN": 52.1, "r²SCAN": 51.4, "HSEsol": 51.9, "G₀W₀": 64.3}, "dipole_to_add_per_unit_charge_for_the_conduction_band_in_HSE06_eV": [11.6, 11.6, 20.1, 0.0, 0.0, 0.0]}, "states": [{"charge": -2, "net_spin_μB": 1, "structure_in_HSE06": {"point_group_within_0.04_Å": "1", "in_words": "One Sb has 6 O at 1.85 to 2.04 Å, and lies 0.19 Å from a site of Ge, which in the perfect crystal has 6 neighbours at a mean 1.89 Å. A site of Ge, which in the perfect crystal has 6 neighbours at a mean 1.89 Å, is empty, with 6 O at 1.94 to 2.04 Å from its middle. The largest moments, in μB, are 0.82 on O.", "nearest_atoms_Å": ["Sb 0.00 0.00 -1.34", "O 0.96 -0.95 -0.07", "O -0.96 0.95 -0.06", "O 0.91 -0.90 2.85", "O -1.39 -1.40 -1.50", "O 1.40 1.39 -1.50", "O 1.40 1.44 1.35", "O -1.42 -1.43 1.33", "O -0.86 0.86 -2.96", "O -1.02 0.82 2.89", "O 0.86 -0.86 -2.96"]}, "Bader_charges_and_volumes_in_HSE06": "Sb +3.19 e and 8.4 Å³; the perfect host's Ge +2.64 e and 5.9 Å³; the perfect host's O -1.32 e and 11.0 Å³", "elastic_dipole_eV": {"HSE06": [19.5, 21.0, 12.1, -0.9, 2.3, 0.7], "DD-r²SCAN": [20.9, 22.6, 11.9, -0.9, 2.4, 0.0], "HSEsol": [19.7, 21.4, 11.3, -0.9, 2.4, 0.7]}, "relaxation_volume_Å3": {"HSE06": 12.5, "DD-r²SCAN": 11.8, "HSEsol": 11.6}, "relaxation_volume_with_the_Fermi_level_at_the_conduction_band_Å3": {"HSE06": -4.4, "DD-r²SCAN": -4.9, "HSEsol": -5.1}, "slopes_of_the_formation_energy": {"meV_per_%_of_biaxial_strain": {"(0 0 1)": {"HSE06": -331, "DD-r²SCAN": -362, "HSEsol": -341}}, "meV_per_%_of_strain_under_uniaxial_stress": {"[1 0 0]": {"HSE06": -80, "DD-r²SCAN": -82, "HSEsol": -76}, "[0 1 0]": {"HSE06": -102, "DD-r²SCAN": -107, "HSEsol": -102}}}}, {"charge": -3, "net_spin_μB": 0, "structure_in_HSE06": {"point_group_within_0.1_Å": "mm2", "in_words": "One Sb has 6 O at 1.85 to 2.04 Å, and lies 0.19 Å from a site of Ge, which in the perfect crystal has 6 neighbours at a mean 1.89 Å. A site of Ge, which in the perfect crystal has 6 neighbours at a mean 1.89 Å, is empty, with 6 O at 1.96 to 2.02 Å from its middle.", "nearest_atoms_Å": ["Sb 0.00 0.00 -1.34", "O 0.96 -0.96 -0.07", "O -0.96 0.96 -0.07", "O -1.40 -1.40 -1.50", "O 1.40 1.40 -1.50", "O 0.92 -0.92 2.85", "O -0.92 0.92 2.85", "O -1.43 -1.43 1.33", "O 1.43 1.43 1.33", "O -0.86 0.86 -2.97", "O 0.86 -0.86 -2.97"]}, "Bader_charges_and_volumes_in_HSE06": "Sb +3.18 e and 8.4 Å³", "elastic_dipole_eV": {"HSE06": [22.4, 22.4, 14.5, 0.0, 0.0, 3.0], "DD-r²SCAN": [23.9, 23.9, 14.3, 0.0, 0.0, 2.5], "r²SCAN": [21.9, 21.9, 13.8, 0.0, 0.0, 3.1], "HSEsol": [22.8, 22.8, 13.5, 0.0, 0.0, 2.8]}, "relaxation_volume_Å3": {"HSE06": 14.0, "DD-r²SCAN": 13.1, "r²SCAN": 13.7, "HSEsol": 12.9}, "relaxation_volume_with_the_Fermi_level_at_the_conduction_band_Å3": {"HSE06": -11.4, "DD-r²SCAN": -12.0, "r²SCAN": -11.0, "HSEsol": -12.0}, "slopes_of_the_formation_energy": {"meV_per_%_of_biaxial_strain": {"(0 0 1)": {"HSE06": -359, "DD-r²SCAN": -390, "r²SCAN": -353, "HSEsol": -372}}, "meV_per_%_of_strain_under_uniaxial_stress": {"[1 0 0], [0 1 0]": {"HSE06": -99, "DD-r²SCAN": -102, "r²SCAN": -93, "HSEsol": -97}}}}], "levels": [{"transition": "(-2/-3)", "above_the_valence_band_eV": {"HSE06": 1.77, "DD-r²SCAN": 2.51, "HSEsol": 1.71}, "growth_of_its_distance_from_the_valence_band_meV_per_GPa": {"HSE06": 9, "DD-r²SCAN": 8, "HSEsol": 9}, "growth_of_its_distance_from_the_conduction_band_meV_per_GPa": {"HSE06": 44, "DD-r²SCAN": 44, "HSEsol": 43}}], "agreement_of_the_methods": "Each of the defect's volumes and slopes has 3 to 4 methods. Of the 11 that aren't close to zero, they agree on every sign, and their range is a median 9% of the largest size. They agree on the order of the charges' volumes.", "series_in_HSE06": {"hydrostatic_pressure": {"volume_change_%": [-1.5, 0.0, 1.5], "pressure_GPa": [3.84, 0.0, -3.49], "band_gap_eV": [4.052, 3.854, 3.665], "charge_-2": {"change_in_formation_energy_meV": [281, 0, -286], "mean_distance_from_Sb_to_its_6_nearest_O_Å": [1.95, 1.957, 1.965], "mean_distance_from_an_empty_site_of_Ge_to_its_neighbours_Å": [1.967, 1.988, 2.01]}, "charge_-3": {"change_in_formation_energy_meV": [314, 0, -317], "mean_distance_from_Sb_to_its_6_nearest_O_Å": [1.949, 1.957, 1.964], "mean_distance_from_an_empty_site_of_Ge_to_its_neighbours_Å": [1.969, 1.99, 2.011]}, "(-2/-3)_above_the_valence_band_eV": [1.804, 1.771, 1.74]}, "biaxial_strain_on_(0 0 1)": {"strain_%": [-2.0, -1.0, 0.0, 1.0, 2.0], "stress_GPa": [-8.97, -4.23, 0.0, 3.73, 6.98], "volume_change_per_unit_strain": 1.39, "band_gap_eV": [4.126, 3.977, 3.854, 3.756, 3.685], "rise_of_the_valence_top_beyond_its_mean_slope_meV": [-15, -4, 0, -4, -15], "charge_-2": {"change_in_formation_energy_meV": [676, 337, 0, -329, -646], "mean_distance_from_Sb_to_its_6_nearest_O_Å": [1.941, 1.949, 1.957, 1.965, 1.973], "mean_distance_from_an_empty_site_of_Ge_to_its_neighbours_Å": [1.953, 1.971, 1.988, 2.004, 2.019]}, "charge_-3": {"change_in_formation_energy_meV": [741, 368, 0, -358, -702], "mean_distance_from_Sb_to_its_6_nearest_O_Å": [1.941, 1.949, 1.957, 1.964, 1.972], "mean_distance_from_an_empty_site_of_Ge_to_its_neighbours_Å": [1.955, 1.973, 1.99, 2.005, 2.019]}, "(-2/-3)_above_the_valence_band_eV": [1.836, 1.803, 1.771, 1.742, 1.716]}, "uniaxial_stress_along_[1 0 0]_unless_another_is_named": {"strain_%": [-1.0, 0.0, 1.0], "stress_GPa": [-2.19, 0.0, 2.19], "volume_change_per_unit_strain": 0.38, "band_gap_eV": [3.891, 3.854, 3.829], "rise_of_the_valence_top_beyond_its_mean_slope_meV": [-7, 0, -6], "charge_-2": {"direction": ["[1 0 0]", null, "[0 1 0]"], "change_in_formation_energy_meV": [89, 0, -94], "mean_distance_from_Sb_to_its_6_nearest_O_Å": [1.955, 1.957, 1.96], "mean_distance_from_an_empty_site_of_Ge_to_its_neighbours_Å": [1.984, 1.988, 1.994]}, "charge_-3": {"change_in_formation_energy_meV": [116, 0, -85], "mean_distance_from_Sb_to_its_6_nearest_O_Å": [1.955, 1.957, 1.959], "mean_distance_from_an_empty_site_of_Ge_to_its_neighbours_Å": [1.986, 1.99, 1.994]}, "(-2/-3)_above_the_valence_band_eV": [1.799, 1.771, 1.781]}}, "run_times": ["HSE06 relaxation and search for lower states of the perfect supercell, in the DFT code (144 atoms): 21 s on one H200.", "HSE06 relaxation and search for lower states, in the DFT code, 2 runs (143 atoms): 25 to 38 s each on one H100.", "HSE06 relaxations and searches for lower states under strain of the perfect supercell, in the DFT code, 3 runs (144 atoms): 35 to 42 s each on one H200.", "HSE06 relaxations and searches for lower states under strain of the perfect supercell, in the DFT code (144 atoms): 75 s on one H100.", "HSE06 relaxations and searches for lower states under strain, in the DFT code, 2 runs (143 atoms): 151 to 236 s each on one H100.", "DD-r²SCAN relaxation and search for lower states of the perfect supercell, in the DFT code (144 atoms): 28 s on one H200.", "DD-r²SCAN relaxation and search for lower states, in the DFT code, 2 runs (143 atoms): 34 to 48 s each on one H100.", "r²SCAN relaxation and search for lower states of the perfect supercell, in the DFT code (144 atoms): 155 s on 8 vCPUs (Intel Xeon).", "r²SCAN relaxation and search for lower states, in the DFT code, 2 runs (143 atoms): 171 to 737 s each on 8 vCPUs (AMD EPYC 9755).", "HSEsol relaxation and search for lower states of the perfect supercell, in the DFT code (144 atoms): 31 s on one H200.", "HSEsol relaxation and search for lower states, in the DFT code, 2 runs (143 atoms): 35 to 48 s each on one H100."]}